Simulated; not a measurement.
{"material": "I-42d CuGaSe₂(110) on F-43m BP(110)", "family": "junctions of semiconductors and insulators", "design": {"substrate": "BP", "film": "CuGaSe2", "fit": 1}, "method": "One abrupt interface between two stoichiometric slabs in vacuum, at 0 K, with the film strained to the substrate. Indices are on the axes of each space group's standard setting. Each crystal was relaxed beforehand in r²SCAN+rVV10 in VASP. The learned potential PET-MAD ranked its faces and endings, and with D3 chose the arrangement, and but for magnetic metals and some other magnets set the film's thinning and inner displacements and each slab's far face, which DFT holds as they are. r²SCAN+rVV10 in our DFT code (PAW, 480 eV, dipole correction) relaxed up to 6 Å on each side of the interface, and the same atoms of each slab alone, for up to three pairs of endings. The values are those of the pair with the highest work of separation less the cost of its two cuts, which is the potential's less what the bare slabs gain in DFT. Band edges are those of the unstrained bulk crystals in HSE06, plus any spin–orbit shift from r²SCAN in VASP, lined up by the atoms' potentials in each slab's middle, and followed to the interface along any field there.", "check_against_measurements": {"summary": "The valence offsets were compared with published measurements on 103 pairs, whatever face was measured, and the conduction offsets on 40, many of them derived from measured gaps. They were 0.91 and 0.93 eV off (root mean square). Half of the valence offsets were within 0.38 eV, but 19 missed by over 1 eV, and the worst by 3.9 eV. Sorted afterwards, those with a face that is said to be made neutral by a partly filled plane, or with a warning of a field, did no better than predicting no change, and those with a gap of over 6 eV were about 1.2 eV off. The work and the dipole are unchecked. About a fifth of the library was added after this comparison: most of its magnets, ordered alloys and semimetals, every crystal of over 24 atoms, and those with Pr, Nd or a noble gas.", "properties": {"valence offset": {"bar": "missed, with a mean error in a change of 0.92 eV, against a bar of 0.35 and 1.76 for predicting no change", "least_change_taken_as_resolved": "0.95 eV"}, "conduction offset": {"bar": "missed, with a mean error in a change of 0.70 eV, against a bar of 0.35 and 1.42 for predicting no change", "least_change_taken_as_resolved": "0.95 eV"}}}, "known_limit": "Our DFT code often warns that a k-mesh, which is shifted off Γ, lacks the crystal's symmetry. For 107 bulk crystals with that warning, the HSE06 gaps were within 0.1 eV of VASP's. Its effect on the slabs is untested.", "warnings": ["Nothing tests how far the two crystals would react in time, or whether this interface could be grown. Other faces, endings or oxygen contents can give very different values."], "caution": "Some of these results are doubtful; see the notes after them.", "substrate": {"formula": "BP", "space_group": "F-43m", "lattice_lengths_A": [4.527, 4.527, 4.527], "face": "(110)", "cells_in_the_ending": 1, "outer_planes_before_relaxing": "BP, BP at 1.6 Å", "on_the_relaxed_bare_face": "each element's outermost atom lies at a depth of 0.0 Å for P and 0.5 Å for B", "hse06_gap_eV": 1.95, "r2scan_rvv10_gap_without_spin_orbit_coupling_eV": 1.38, "spin_orbit_coupling_included": false, "bare_ionisation_energy_eV": 6.09, "bare_electron_affinity_eV": 4.14}, "film": {"formula": "CuGaSe2", "space_group": "I-42d", "lattice_lengths_A": [5.594, 5.594, 11.04], "face": "(110)", "cells_in_the_ending": 1, "outer_planes_before_relaxing": "CuGaSe₂, CuGaSe₂ at 2.0 Å", "on_the_relaxed_bare_face": "each element's outermost atom lies at a depth of 0.0 Å for Se, 0.9 Å for Ga and 0.9 Å for Cu", "note": "The lattice lengths are the unstrained crystal's, and the bare levels the strained film's.", "hse06_gap_eV": 1.36, "r2scan_rvv10_gap_without_spin_orbit_coupling_eV": 0.59, "spin_orbit_coupling_included": true, "bare_ionisation_energy_eV": 5.59, "bare_electron_affinity_eV": 4.23}, "fit": "2 cells of CuGaSe₂(110) on 6 of BP(110), with [1-10] along [1-1-1], in 86.9 Å² and 264 atoms; the film is strained by +0.4% and −0.9% in the plane and +0.1% along its normal", "values": {"valence_offset_eV": -0.18, "conduction_offset_eV": -0.76, "work_of_separation_J_per_m2": 1.04, "shortest_distance_across_A": 2.06, "interface_dipole_eV": -0.67, "alignment": "staggered (type II), with the lower conduction edge in CuGaSe₂ and the higher valence edge in BP"}, "standard_errors": {}, "definitions": {"valence_offset_eV": "The film's valence edge less the substrate's.", "conduction_offset_eV": "The film's conduction edge less the substrate's.", "work_of_separation_J_per_m2": "The energy to part the interface into two relaxed slabs, with the film still strained.", "shortest_distance_across_A": "The shortest distance between an atom of the substrate and one of the film.", "interface_dipole_eV": "How far joining raises the film's levels against the substrate's, from where a common vacuum level puts them."}, "search": ["the learned potential PET-MAD, with D3's dispersion, relaxed 32 placings, and has a work of separation of 1.11 J/m² for this one", "BP ends, before relaxing and in one cell of its face, in BP, BP at 1.6 Å", "CuGaSe₂ ends, before relaxing and in one cell of its face, in CuGaSe₂, CuGaSe₂ at 2.0 Å"], "other_endings": [], "bonding": "shortest distance across 2.06 Å (Se–B, the film's atom first); contacts within 1.17 times their covalent radii and 0.7 Å of both atoms' shortest: Se–B 4.6 per nm² at 2.06–2.24 Å, Ga–B 1.2 per nm² at 2.13 Å, Cu–B 1.2 per nm² at 2.19 Å, Cu–P 2.3 per nm² at 2.21–2.38 Å, Ga–P 2.3 per nm² at 2.30–2.51 Å, Se–P 1.2 per nm² at 2.47 Å", "structure": {"cell_A": [[6.402, 4.527, 0.0], [-6.402, 9.054, 0.0], [0.0, 0.0, 60.48]], "symbols": "B P B P B P B P B P B P B P B P B P B P B P B P B P B P B P B P B P B P B P B P B P B P B P B P B P B P B P B P B P B P B P B P B P B P B P B P B P B P B P B P B P B P B P B P B P B P B P B P B P B P B P B P B P B P B P B P B P B P B P B P B P B P B P B P B P B P B P B P B P B P B P B P B P B P B P B P B P B P B P B P B P B P B P B P Se Cu Ga Se Se Cu Ga Se Se Cu Ga Se Se Cu Ga Se Se Cu Ga Se Se Cu Ga Se Se Cu Ga Se Se Cu Ga Se Se Cu Ga Se Se Cu Ga Se Se Cu Ga Se Se Cu Ga Se Se Cu Ga Se Se Cu Ga Se Se Cu Ga Se Se Cu Ga Se Se Cu Ga Se Se Cu Ga Se Se Cu Ga Se Se Cu Ga Se Se Cu Ga Se Se Cu Ga Se Se Cu Ga Se Se Cu Ga Se", "substrate_atoms": 168, "positions_from_the_learned_potential_A": [[-1.6, 6.56, 8.31], [-3.2, 5.61, 7.84], [-3.2, 4.53, 9.55], [-1.6, 7.95, 9.58], [-1.6, 6.79, 11.19], [-3.2, 5.66, 11.17], [-3.2, 4.53, 12.78], [-1.6, 7.92, 12.78], [-1.6, 6.79, 14.38], [-3.2, 5.66, 14.38], [-3.2, 4.53, 15.98], [-1.6, 7.92, 15.98], [-1.6, 6.79, 17.58], [-3.2, 5.66, 17.58], [-3.2, 4.53, 19.18], [-1.6, 7.92, 19.18], [-1.6, 6.79, 20.78], [-3.2, 5.66, 20.78], [-3.2, 4.53, 22.38], [-1.6, 7.92, 22.38], [-1.6, 6.79, 23.98], [-3.2, 5.66, 23.98], [3.19, 9.05, 25.57], [-1.59, 7.91, 25.58], [-1.58, 6.78, 27.17], [-3.19, 5.67, 27.15], [-3.18, 4.56, 28.73], [-1.6, 7.83, 28.83], [-1.6, 11.08, 8.31], [-3.2, 10.14, 7.84], [-3.2, 9.06, 9.55], [4.8, 3.43, 9.58], [-1.6, 11.32, 11.19], [-3.2, 10.18, 11.17], [-3.2, 9.05, 12.78], [-1.6, 12.45, 12.78], [-1.6, 11.32, 14.38], [-3.2, 10.19, 14.38], [-3.2, 9.05, 15.98], [4.8, 3.4, 15.98], [-1.6, 11.32, 17.58], [-3.2, 10.19, 17.58], [-3.2, 9.05, 19.18], [4.8, 3.4, 19.18], [-1.6, 11.32, 20.78], [-3.2, 10.19, 20.78], [-3.2, 9.05, 22.38], [4.8, 3.4, 22.38], [-1.6, 11.32, 23.99], [-3.2, 10.18, 24.0], [-3.19, 9.05, 25.62], [4.8, 3.41, 25.58], [-1.6, 11.35, 27.2], [-3.18, 10.19, 27.23], [-3.17, 8.94, 28.79], [4.82, 3.56, 28.73], [1.6, 2.03, 8.31], [0.0, 1.09, 7.84], [0.0, 0.0, 9.55], [1.6, 3.43, 9.58], [1.6, 2.26, 11.19], [0.0, 1.13, 11.17], [0.0, 0.0, 12.78], [1.6, 3.4, 12.78], [1.6, 2.26, 14.38], [-0.0, 1.13, 14.38], [0.0, 0.0, 15.98], [1.6, 3.4, 15.98], [1.6, 2.26, 17.58], [-0.0, 1.13, 17.58], [0.0, 0.0, 19.18], [1.6, 3.4, 19.18], [1.6, 2.26, 20.78], [-0.0, 1.13, 20.78], [0.0, 0.0, 22.38], [1.6, 3.4, 22.38], [1.6, 2.26, 23.98], [0.0, 1.13, 23.97], [0.01, 0.01, 25.57], [1.61, 3.38, 25.57], [1.64, 2.28, 27.17], [0.02, 1.16, 27.16], [0.07, 0.06, 28.73], [1.63, 3.29, 28.86], [1.6, 6.56, 8.31], [0.0, 5.61, 7.84], [0.0, 4.53, 9.55], [1.6, 7.95, 9.58], [1.6, 6.79, 11.19], [0.0, 5.66, 11.17], [-0.0, 4.53, 12.78], [1.6, 7.92, 12.78], [1.6, 6.79, 14.38], [-0.0, 5.66, 14.38], [-0.0, 4.53, 15.98], [1.6, 7.92, 15.98], [1.6, 6.79, 17.58], [-0.0, 5.66, 17.58], [-0.0, 4.53, 19.18], [1.6, 7.92, 19.18], [1.6, 6.79, 20.78], [-0.0, 5.66, 20.78], [-0.0, 4.53, 22.38], [1.6, 7.92, 22.38], [1.6, 6.79, 23.99], [0.0, 5.66, 24.0], [0.01, 4.52, 25.61], [1.58, 7.92, 25.6], [1.58, 6.82, 27.23], [-0.01, 5.62, 27.26], [0.0, 4.32, 28.83], [1.62, 8.02, 28.82], [1.6, 11.08, 8.31], [0.0, 10.14, 7.84], [0.0, 9.06, 9.55], [-4.8, 7.95, 9.58], [1.6, 11.32, 11.19], [0.0, 10.18, 11.17], [-0.0, 9.05, 12.78], [-4.8, 7.92, 12.78], [1.6, 11.32, 14.38], [0.0, 10.19, 14.38], [-0.0, 9.05, 15.98], [-4.8, 7.92, 15.98], [-4.8, 6.79, 17.58], [0.0, 10.19, 17.58], [-0.0, 9.05, 19.18], [-4.8, 7.92, 19.18], [1.6, 11.32, 20.78], [0.0, 10.19, 20.78], [-0.0, 9.05, 22.38], [-4.8, 7.92, 22.38], [-4.8, 6.79, 23.98], [-0.0, 10.19, 23.99], [-0.01, 9.06, 25.59], [-4.8, 7.92, 25.58], [1.59, 11.28, 27.16], [-0.03, 10.19, 27.2], [0.0, 9.05, 28.81], [-4.83, 8.0, 28.63], [4.8, 6.56, 8.31], [3.2, 5.61, 7.84], [3.2, 4.53, 9.55], [-1.6, 3.43, 9.58], [4.8, 6.79, 11.19], [3.2, 5.66, 11.17], [3.2, 4.53, 12.78], [-1.6, 3.4, 12.78], [-1.6, 2.26, 14.38], [3.2, 5.66, 14.38], [3.2, 4.53, 15.98], [-1.6, 3.4, 15.98], [-1.6, 2.26, 17.58], [3.2, 5.66, 17.58], [3.2, 4.53, 19.18], [-1.6, 3.4, 19.18], [-1.6, 2.26, 20.78], [3.2, 5.66, 20.78], [3.2, 4.53, 22.38], [-1.6, 3.4, 22.38], [-1.6, 2.26, 23.97], [3.2, 5.67, 23.97], [3.18, 4.53, 25.55], [-1.6, 3.4, 25.56], [4.78, 6.75, 27.11], [3.15, 5.67, 27.13], [3.21, 4.59, 28.72], [-1.71, 3.31, 28.69], [0.29, 1.2, 52.29], [1.34, 10.05, 51.69], [-2.0, 7.62, 51.71], [-2.96, 5.75, 52.64], [0.15, 4.71, 50.28], [-2.31, 4.94, 50.5], [-5.31, 9.2, 50.29], [3.5, 7.05, 50.28], [-2.98, 5.84, 48.35], [-2.16, 8.1, 48.34], [1.0, 10.36, 48.33], [0.23, 1.27, 48.3], [3.42, 6.95, 46.36], [-5.38, 9.23, 46.35], [-2.18, 4.7, 46.35], [0.24, 4.7, 46.33], [0.24, 1.31, 44.39], [1.03, 10.36, 44.37], [-2.18, 8.1, 44.37], [-2.98, 5.82, 44.35], [0.22, 4.68, 42.41], [-2.18, 4.7, 42.39], [-5.38, 9.23, 42.39], [3.45, 6.96, 42.37], [-2.96, 5.83, 40.43], [-2.17, 8.09, 40.41], [1.03, 10.36, 40.41], [0.22, 1.29, 40.39], [3.42, 6.95, 38.45], [-5.38, 9.23, 38.43], [-2.18, 4.7, 38.43], [0.24, 4.7, 38.41], [0.24, 1.31, 36.47], [1.03, 10.36, 36.45], [-2.18, 8.1, 36.45], [-2.98, 5.82, 36.43], [0.26, 4.6, 34.46], [-2.1, 4.73, 34.5], [-5.35, 9.26, 34.44], [3.42, 7.03, 34.5], [-2.93, 5.95, 32.58], [-2.12, 8.21, 32.4], [1.14, 10.16, 32.64], [0.14, 1.31, 32.44], [3.8, 6.13, 30.22], [1.59, 6.91, 30.72], [-2.41, 5.9, 30.19], [-0.02, 5.14, 30.71], [0.29, 7.99, 52.29], [1.34, 3.26, 51.69], [4.4, 5.36, 51.71], [3.44, 3.49, 52.64], [0.15, 11.5, 50.28], [-2.31, 11.73, 50.5], [1.09, 6.94, 50.29], [-2.9, 9.31, 50.28], [3.42, 3.58, 48.35], [4.24, 5.83, 48.34], [1.0, 3.57, 48.33], [0.23, 8.06, 48.3], [-2.98, 9.21, 46.36], [1.02, 6.96, 46.35], [-2.18, 11.49, 46.35], [0.24, 11.49, 46.33], [0.24, 8.1, 44.39], [1.03, 3.57, 44.37], [4.23, 5.83, 44.37], [3.42, 3.55, 44.35], [0.22, 11.47, 42.41], [-2.18, 11.49, 42.39], [1.03, 6.96, 42.39], [-2.96, 9.23, 42.37], [3.45, 3.57, 40.43], [4.23, 5.83, 40.41], [1.03, 3.57, 40.41], [0.22, 8.08, 40.39], [-2.98, 9.21, 38.45], [1.02, 6.96, 38.43], [-2.18, 11.49, 38.43], [0.24, 11.49, 38.41], [0.24, 8.1, 36.47], [1.03, 3.57, 36.45], [4.23, 5.83, 36.45], [3.42, 3.55, 36.43], [0.2, 11.49, 34.44], [-2.18, 11.5, 34.49], [1.02, 6.86, 34.56], [-2.94, 9.25, 34.46], [3.45, 3.6, 32.54], [4.17, 5.84, 32.62], [1.0, 3.56, 32.37], [0.31, 7.94, 32.56], [-3.25, 9.57, 30.75], [0.94, 1.44, 30.12], [-1.89, 11.47, 30.69], [0.32, 10.51, 30.39]], "relaxed_positions_A": [[-1.6, 6.56, 8.31], [-3.2, 5.61, 7.84], [-3.2, 4.53, 9.55], [-1.6, 7.95, 9.58], [-1.6, 6.79, 11.19], [-3.2, 5.66, 11.17], [-3.2, 4.53, 12.78], [-1.6, 7.92, 12.78], [-1.6, 6.79, 14.38], [-3.2, 5.66, 14.38], [-3.2, 4.53, 15.98], [-1.6, 7.92, 15.98], [-1.6, 6.79, 17.58], [-3.2, 5.66, 17.58], [-3.2, 4.53, 19.18], [-1.6, 7.92, 19.18], [-1.6, 6.79, 20.78], [-3.2, 5.66, 20.78], [-3.2, 4.53, 22.38], [-1.6, 7.92, 22.38], [-1.6, 6.79, 23.99], [-3.21, 5.66, 23.98], [3.2, 9.04, 25.57], [-1.6, 7.91, 25.59], [-1.58, 6.78, 27.18], [-3.19, 5.65, 27.16], [-3.18, 4.56, 28.76], [-1.61, 7.84, 28.84], [-1.6, 11.08, 8.31], [-3.2, 10.14, 7.84], [-3.2, 9.06, 9.55], [4.8, 3.43, 9.58], [-1.6, 11.32, 11.19], [-3.2, 10.18, 11.17], [-3.2, 9.05, 12.78], [-1.6, 12.45, 12.78], [-1.6, 11.32, 14.38], [-3.2, 10.19, 14.38], [-3.2, 9.05, 15.98], [4.8, 3.4, 15.98], [-1.6, 11.32, 17.58], [-3.2, 10.19, 17.58], [-3.2, 9.05, 19.18], [4.8, 3.4, 19.18], [-1.6, 11.32, 20.78], [-3.2, 10.19, 20.78], [-3.2, 9.05, 22.38], [4.8, 3.4, 22.38], [-1.6, 11.32, 23.99], [-3.2, 10.18, 24.0], [-3.19, 9.04, 25.62], [4.8, 3.41, 25.59], [-1.6, 11.33, 27.19], [-3.18, 10.19, 27.23], [-3.18, 8.95, 28.78], [4.82, 3.53, 28.71], [1.6, 2.03, 8.31], [0.0, 1.09, 7.84], [0.0, 0.0, 9.55], [1.6, 3.43, 9.58], [1.6, 2.26, 11.19], [0.0, 1.13, 11.17], [0.0, 0.0, 12.78], [1.6, 3.4, 12.78], [1.6, 2.26, 14.38], [0.0, 1.13, 14.38], [0.0, 0.0, 15.98], [1.6, 3.4, 15.98], [1.6, 2.26, 17.58], [0.0, 1.13, 17.58], [0.0, 0.0, 19.18], [1.6, 3.4, 19.18], [1.6, 2.26, 20.78], [0.0, 1.13, 20.78], [0.0, 0.0, 22.38], [1.6, 3.4, 22.38], [1.6, 2.26, 23.98], [0.0, 1.13, 23.98], [0.01, 0.01, 25.59], [1.61, 3.39, 25.58], [1.64, 2.29, 27.18], [0.03, 1.18, 27.18], [0.06, 0.03, 28.72], [1.62, 3.31, 28.87], [1.6, 6.56, 8.31], [0.0, 5.61, 7.84], [0.0, 4.53, 9.55], [1.6, 7.95, 9.58], [1.6, 6.79, 11.19], [0.0, 5.66, 11.17], [0.0, 4.53, 12.78], [1.6, 7.92, 12.78], [1.6, 6.79, 14.38], [0.0, 5.66, 14.38], [0.0, 4.53, 15.98], [1.6, 7.92, 15.98], [1.6, 6.79, 17.58], [0.0, 5.66, 17.58], [0.0, 4.53, 19.18], [1.6, 7.92, 19.18], [1.6, 6.79, 20.78], [0.0, 5.66, 20.78], [0.0, 4.53, 22.38], [1.6, 7.92, 22.38], [1.59, 6.8, 23.99], [0.0, 5.66, 24.0], [0.01, 4.52, 25.61], [1.58, 7.92, 25.6], [1.58, 6.82, 27.24], [-0.01, 5.62, 27.26], [-0.0, 4.34, 28.84], [1.61, 7.99, 28.87], [1.6, 11.08, 8.31], [0.0, 10.14, 7.84], [0.0, 9.06, 9.55], [-4.8, 7.95, 9.58], [1.6, 11.32, 11.19], [0.0, 10.18, 11.17], [0.0, 9.05, 12.78], [-4.8, 7.92, 12.78], [1.6, 11.32, 14.38], [0.0, 10.19, 14.38], [0.0, 9.05, 15.98], [-4.8, 7.92, 15.98], [-4.8, 6.79, 17.58], [0.0, 10.19, 17.58], [0.0, 9.05, 19.18], [-4.8, 7.92, 19.18], [1.6, 11.32, 20.78], [0.0, 10.19, 20.78], [0.0, 9.05, 22.38], [-4.8, 7.92, 22.38], [-4.8, 6.79, 23.98], [-0.0, 10.19, 23.99], [-0.01, 9.05, 25.59], [-4.81, 7.92, 25.59], [1.59, 11.25, 27.17], [-0.03, 10.18, 27.2], [-0.0, 9.03, 28.81], [-4.84, 7.99, 28.62], [4.8, 6.56, 8.31], [3.2, 5.61, 7.84], [3.2, 4.53, 9.55], [-1.6, 3.43, 9.58], [4.8, 6.79, 11.19], [3.2, 5.66, 11.17], [3.2, 4.53, 12.78], [-1.6, 3.4, 12.78], [-1.6, 2.26, 14.38], [3.2, 5.66, 14.38], [3.2, 4.53, 15.98], [-1.6, 3.4, 15.98], [-1.6, 2.26, 17.58], [3.2, 5.66, 17.58], [3.2, 4.53, 19.18], [-1.6, 3.4, 19.18], [-1.6, 2.26, 20.78], [3.2, 5.66, 20.78], [3.2, 4.53, 22.38], [-1.6, 3.4, 22.38], [-1.6, 2.26, 23.97], [3.2, 5.67, 23.98], [3.19, 4.53, 25.57], [-1.6, 3.4, 25.56], [4.78, 6.77, 27.12], [3.16, 5.68, 27.14], [3.22, 4.6, 28.74], [-1.71, 3.34, 28.68], [0.31, 1.21, 52.32], [1.35, 10.06, 51.72], [-1.98, 7.63, 51.74], [-2.95, 5.76, 52.67], [0.17, 4.72, 50.31], [-2.29, 4.95, 50.53], [-5.3, 9.21, 50.32], [3.51, 7.06, 50.32], [-2.96, 5.85, 48.38], [-2.15, 8.11, 48.37], [1.01, 10.37, 48.36], [0.25, 1.28, 48.33], [3.43, 6.96, 46.39], [-5.36, 9.23, 46.38], [-2.16, 4.71, 46.38], [0.26, 4.71, 46.36], [0.26, 1.32, 44.42], [1.04, 10.37, 44.4], [-2.16, 8.11, 44.4], [-2.97, 5.82, 44.38], [0.23, 4.69, 42.44], [-2.16, 4.71, 42.42], [-5.36, 9.24, 42.42], [3.46, 6.97, 42.4], [-2.94, 5.84, 40.46], [-2.16, 8.1, 40.44], [1.04, 10.37, 40.44], [0.24, 1.3, 40.42], [3.43, 6.96, 38.48], [-5.36, 9.23, 38.46], [-2.16, 4.71, 38.46], [0.26, 4.71, 38.44], [0.26, 1.32, 36.5], [1.04, 10.37, 36.48], [-2.16, 8.11, 36.48], [-2.97, 5.82, 36.46], [0.31, 4.59, 34.45], [-2.04, 4.73, 34.54], [-5.34, 9.26, 34.47], [3.43, 7.05, 34.54], [-2.91, 5.92, 32.62], [-2.16, 8.19, 32.42], [1.15, 10.17, 32.69], [0.09, 1.29, 32.52], [3.92, 6.11, 30.23], [1.7, 6.87, 30.78], [-2.42, 5.9, 30.22], [0.01, 5.17, 30.72], [0.31, 8.0, 52.32], [1.35, 3.27, 51.72], [4.42, 5.37, 51.74], [3.45, 3.5, 52.67], [0.17, 11.51, 50.31], [-2.29, 11.74, 50.53], [1.1, 6.95, 50.32], [-2.89, 9.32, 50.32], [3.44, 3.58, 48.38], [4.25, 5.84, 48.37], [1.01, 3.58, 48.36], [0.25, 8.07, 48.33], [-2.97, 9.22, 46.39], [1.04, 6.97, 46.38], [-2.16, 11.5, 46.38], [0.26, 11.5, 46.36], [0.26, 8.11, 44.42], [1.04, 3.58, 44.4], [4.24, 5.84, 44.4], [3.44, 3.56, 44.38], [0.23, 11.48, 42.44], [-2.16, 11.5, 42.42], [1.04, 6.97, 42.42], [-2.94, 9.24, 42.4], [3.46, 3.58, 40.46], [4.24, 5.84, 40.44], [1.04, 3.58, 40.44], [0.24, 8.09, 40.42], [-2.97, 9.22, 38.48], [1.04, 6.97, 38.46], [-2.16, 11.5, 38.46], [0.26, 11.5, 38.44], [0.26, 8.11, 36.5], [1.04, 3.58, 36.48], [4.24, 5.84, 36.48], [3.44, 3.56, 36.46], [0.21, 11.49, 34.49], [-2.17, 11.49, 34.53], [1.02, 6.87, 34.57], [-2.92, 9.25, 34.48], [3.48, 3.58, 32.57], [4.08, 5.84, 32.64], [1.02, 3.51, 32.31], [0.3, 7.95, 32.57], [-3.26, 9.58, 30.76], [0.9, 1.45, 30.17], [-1.86, 11.47, 30.7], [0.37, 10.54, 30.4]], "largest_force_eV_per_A": 0.023}, "notes_on_the_results": {"warnings": ["The joined cell has rearranged, moving an atom of Cu in CuGaSe₂ by 1.3 Å, and another search could end elsewhere."]}, "run_times": ["structure search with the learned potential PET-MAD and D3 (264 atoms): 669 s on 16 vCPUs (AMD EPYC).", "r²SCAN+rVV10 potentials and edges of a bulk crystal in our DFT code, 2 runs (2 to 8 atoms): 6 to 7 s each on 16 vCPUs (AMD EPYC, Intel Xeon).", "HSE06 band edges of a bulk crystal in our DFT code, 2 runs (2 to 8 atoms): 7 to 14 s each on 16 vCPUs (AMD EPYC, Intel Xeon).", "r²SCAN+rVV10 relaxation of a slab in our DFT code, 3 runs (96 to 264 atoms): 67 to 1,332 s each on 16 vCPUs (AMD EPYC).", "r²SCAN+rVV10 single point of a slab in our DFT code, 3 runs (96 to 264 atoms): 62 to 917 s each on 16 vCPUs (AMD EPYC, Intel Xeon)."]}